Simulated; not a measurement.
{"series": "Selective deposition: HfCl₄ [hafnium tetrachloride] on a layer of each inhibitor on bare NiAl(110)", "what_changes": "the inhibitor", "about": "These values are gathered from the members' own records, and the series may have further members that aren't given here. A pair of members is compared in the methods that have both. The methods disagree on it if two put it in opposite orders, each by more than any stated margin, and it's otherwise too close to tell if one is within that margin. Signs are counted likewise. A percentage is null where the mean size is within the margin. Agreement between methods doesn't show that they're right.", "quantities": [{"quantity": "the whole precursor's adsorption energy on the full layer, in eV", "methods_and_checks": ["Plane-wave PAW DFT on slabs in the DFT code. Learned potentials proposed the structures, r²SCAN+rVV10 converged them, and any other method is a single point on those. Energies have no zero-point terms. Each member has the fastest of its searched reactions, by transition-state theory at 250 °C and 10 Pa, so the sort can change along the series. A product can fall back until its by-product leaves, or until a further step uses it up, which is assumed to take a second. An H atom that splits off an arriving molecule on a metal is assumed not to return. The layer is one packing in a small periodic cell, on an ideal slab, and a missing molecule repeats in every cell. A real layer has a range of gaps, and boundaries and dirt, and can spread aside to make room. A co-reactant can also change it, as by hydrolysing a silane's remaining ligands. So these numbers don't say whether a real film grows. No barrier in a layer has been checked against a measurement. Forty cases on layers were searched again, from another seed and with twice the effort. In r²SCAN+rVV10, 76 bound states moved by 0.06 eV on average (5% of the binding), and three were lower by 0.2 to 0.9 eV. 126 reactions' tops moved by 0.15 eV (13% of their mean distance from the gas's level): 12 were lower by 0.2 to 1.3 eV, and 14 higher by 0.2 to 1.0. So the fastest rate at 250 °C moved over a hundredfold on 17 of 75 faces. Both searches share their potentials and their rules for sites, and can miss the same path. These are calculated steps on ideal slabs, and no forecast of whether or where a film grows, even where the methods agree. A rule that we built on such steps called 22 of 50 published cases of selective deposition rightly (44%), where always saying “no selectivity” gets 25."], "members": [{"member": "BuSH [butanethiol]", "r²SCAN+rVV10": -0.33, "rev-vdW-DF2": -0.3, "optB88-vdW": -0.45}, {"member": "aniline", "r²SCAN+rVV10": -0.43, "rev-vdW-DF2": -0.31, "optB88-vdW": -0.5}], "agreement": {"margin": 0.1, "all methods": {"on_each_member's_sign": {"agree": 2, "disagree": 0}, "on_each_pair's_order": {"agree": 0, "disagree": 0, "too_close_to_tell": 1}}, "rev-vdW-DF2 against r²SCAN+rVV10": {"on_each_member's_sign": {"agree": 2, "disagree": 0}, "on_each_pair's_order": {"agree": 0, "disagree": 0, "too_close_to_tell": 1}, "mean_difference": 0.075, "mean_absolute_difference_as_percent_of_the_mean_size": 19.7, "mean_absolute_difference_in_changes_between_members_as_percent_of_their_mean_size": null}, "optB88-vdW against r²SCAN+rVV10": {"on_each_member's_sign": {"agree": 2, "disagree": 0}, "on_each_pair's_order": {"agree": 0, "disagree": 0, "too_close_to_tell": 1}, "mean_difference": -0.095, "mean_absolute_difference_as_percent_of_the_mean_size": 25.0, "mean_absolute_difference_in_changes_between_members_as_percent_of_their_mean_size": null}}}, {"quantity": "the energy of the fastest reaction's top on the full layer, from the reactants, in eV"}, {"quantity": "the whole precursor's adsorption energy on the layer with one molecule missing, in eV", "methods_and_checks": ["Plane-wave PAW DFT on slabs in the DFT code. Learned potentials proposed the structures, r²SCAN+rVV10 converged them, and any other method is a single point on those. Energies have no zero-point terms. Each member has the fastest of its searched reactions, by transition-state theory at 250 °C and 10 Pa, so the sort can change along the series. A product can fall back until its by-product leaves, or until a further step uses it up, which is assumed to take a second. An H atom that splits off an arriving molecule on a metal is assumed not to return. The layer is one packing in a small periodic cell, on an ideal slab, and a missing molecule repeats in every cell. A real layer has a range of gaps, and boundaries and dirt, and can spread aside to make room. A co-reactant can also change it, as by hydrolysing a silane's remaining ligands. So these numbers don't say whether a real film grows. No barrier in a layer has been checked against a measurement. Forty cases on layers were searched again, from another seed and with twice the effort. In r²SCAN+rVV10, 76 bound states moved by 0.06 eV on average (5% of the binding), and three were lower by 0.2 to 0.9 eV. 126 reactions' tops moved by 0.15 eV (13% of their mean distance from the gas's level): 12 were lower by 0.2 to 1.3 eV, and 14 higher by 0.2 to 1.0. So the fastest rate at 250 °C moved over a hundredfold on 17 of 75 faces. Both searches share their potentials and their rules for sites, and can miss the same path. These are calculated steps on ideal slabs, and no forecast of whether or where a film grows, even where the methods agree. A rule that we built on such steps called 22 of 50 published cases of selective deposition rightly (44%), where always saying “no selectivity” gets 25."], "members": [{"member": "BuSH [butanethiol]", "r²SCAN+rVV10": -0.38, "rev-vdW-DF2": -0.35, "optB88-vdW": -0.54}, {"member": "aniline", "r²SCAN+rVV10": -0.64, "rev-vdW-DF2": -0.53, "optB88-vdW": -0.78}], "agreement": {"margin": 0.1, "all methods": {"on_each_member's_sign": {"agree": 2, "disagree": 0}, "on_each_pair's_order": {"agree": 1, "disagree": 0}}, "rev-vdW-DF2 against r²SCAN+rVV10": {"on_each_member's_sign": {"agree": 2, "disagree": 0}, "on_each_pair's_order": {"agree": 1, "disagree": 0}, "mean_difference": 0.07, "mean_absolute_difference_as_percent_of_the_mean_size": 13.7, "mean_absolute_difference_in_changes_between_members_as_percent_of_their_mean_size": 30.8}, "optB88-vdW against r²SCAN+rVV10": {"on_each_member's_sign": {"agree": 2, "disagree": 0}, "on_each_pair's_order": {"agree": 1, "disagree": 0}, "mean_difference": -0.15, "mean_absolute_difference_as_percent_of_the_mean_size": 29.4, "mean_absolute_difference_in_changes_between_members_as_percent_of_their_mean_size": 7.7}}}, {"quantity": "the energy of the fastest reaction's top on the layer with one molecule missing, from the reactants, in eV"}]}